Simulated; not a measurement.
{"formula": "La2Ni4P3", "space_group": "I-4m2", "property": "Bader charges", "method": {"name": "r²SCAN, with Bader's analysis of the density", "program": "our DFT code", "known_error": "In our tests on over 100 crystals, our DFT code's and VASP's mean charges of an element differed by 0.01 e in the median, and by about 0.3 e at most, in perchlorates, where our DFT code's match a calculation with all the electrons."}, "notes": ["Sites are numbered by element in the order of the structure's list, and are given only where an element's atoms differ by 0.05 e or more.", "A Bader charge is not an oxidation state: in a salt it's usually smaller, and in an alloy it also counts how the atoms share the space.", "Our own script averages the atoms' charges, and gives any maximum of the density on a bond between two like atoms of a non-metal or metalloid to those atoms.", "Electrons between the atoms, as in an electride, count as an atom's unless the density has a maximum there."], "values": {"mean_charges_e": {"La": 1.54, "Ni": -0.09, "P": -0.9}, "charges_of_unlike_sites_e": {"Ni1": -0.17, "Ni2": -0.02, "P1": -0.98, "P2": -0.87}, "mean_basin_volumes_Å3": {"La": 19.5, "Ni": 14.0, "P": 17.4}}, "structure": {"cell": {"a": 3.981, "c": 18.55}, "sites": [["La", "4e", 0, 0, 0.1295], ["Ni", "4e", 0, 0, 0.3046], ["Ni", "4f", 0, 0.5, 0.5005], ["P", "2c", 0, 0.5, 0.25], ["P", "4e", 0, 0, 0.4299]], "relaxed_in": "r²SCAN", "starting_structure": "a guess, made by putting other elements into a known structure and scaling its cell"}, "ground_state": {"method": "r²SCAN", "program": "our DFT code", "energy_above_hull_meV_per_atom": 61, "magnetic_order": "none"}, "run_times": {"this_property": ["Our DFT code, r²SCAN single point with Bader charges (9 atoms, 675 k-points): 50 s on 4 vCPUs (AMD EPYC)."]}}